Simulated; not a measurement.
{"formula": "Fr2N2Br", "space_group": "C2/m", "property": "band gap", "method": {"name": "HSE06, without phonons or spin–orbit coupling", "program": "dft", "known_error": "We have no test on such magnets, and in our tests on 44 magnetic insulators of 3d metals HSE06 missed the measured gap by 0.7 eV on average."}, "notes": ["Whether the gap is direct is judged in the zone of the magnetic cell, which is twice as large as the crystal's primitive cell and folds its bands.", "HSE06 with spin–orbit coupling isn't set up here for magnets.", "Spin–orbit coupling, which is left out, may change this gap.", "The remaining notes are on the crystal's structure and ground state.", "Nearly all the compounds of Fr from which the hull is built are copies of like elements' compounds, so a missing competing phase is likelier than usual.", "r²SCAN+rVV10 can choose the wrong magnetic order, or give one to a crystal that really has none."], "caution": "The crystal's structure or ground state is in some doubt; see the notes after the results.", "values": {"band_gap_eV": 1.33, "gap_type": "indirect", "least_direct_gap_eV": 1.38, "band_gap_with_spin_orbit_eV": null, "sizes_of_the_largest_moments_within_atomic_spheres_μB": {"N": 0.14}}, "structure": {"cell": {"a": 6.332, "b": 5.886, "c": 10.342, "beta": 127.33}, "sites": [["Fr", "4i", 0.2381, 0, 0.7351], ["N", "4i", 0.39, 0, 0.4771], ["Br", "2a", 0, 0, 0]], "relaxed_in": "r²SCAN+rVV10", "starting_structure": "a guess, made by putting other elements into another crystal's structure, with its cell estimated from like compounds, by learned potentials and a fit to DFT's volumes"}, "ground_state": {"method": "r²SCAN+rVV10", "program": "dft", "energy_above_hull_meV_per_atom": 14, "band_gap_eV": 0.25, "band_gap_with_spin_orbit_eV": 0.26, "magnetic_order": "antiferromagnetic"}, "notes_on_the_results": {"notes": ["The remaining notes are on the crystal's structure and ground state.", "The crystal's relaxation moved far from the starting structure.", "Each spin is spread over several atoms or lies between them. The spin density's absolute value adds up to 0.76 μB per formula unit, and the moments within atomic spheres, without their signs, to 0.23. The state that counts as parallel spins has a net moment of 0.99 μB per formula unit."]}, "run_times": {"this_property": ["HSE06 single point with band energies, 2 runs (10 atoms, 36 k-points, bands at 7 k-points, spin-polarised): 19 to 23 min each on 32 vCPUs (Intel Xeon)."]}}